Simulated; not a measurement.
{"material": "P6₃/m Sr₃GaN₃(0001) on R-3m Bi₂GeTe₄(0001)", "family": "junctions of semiconductors and insulators", "design": {"substrate": "Bi2GeTe4", "film": "Sr3GaN3", "fit": 1}, "method": "One abrupt interface between two stoichiometric slabs in vacuum, at 0 K, with the film strained to the substrate. Indices are on the axes of each space group's standard setting. Each crystal was relaxed beforehand in r²SCAN+rVV10 in VASP. The learned potential PET-MAD ranked its faces and endings, and with D3 chose the arrangement, and but for magnetic metals and some other magnets set the film's thinning and inner displacements and each slab's far face, which DFT holds as they are. r²SCAN+rVV10 in our DFT code (PAW, 480 eV, dipole correction) relaxed up to 6 Å on each side of the interface, and the same atoms of each slab alone, for up to three pairs of endings. The values are those of the pair with the highest work of separation less the cost of its two cuts, which is the potential's less what the bare slabs gain in DFT. Band edges are those of the unstrained bulk crystals in HSE06, plus any spin–orbit shift, lined up by the atoms' potentials in each slab's middle, and followed to the interface along any field there. The spin–orbit shifts of Bi₂GeTe₄ are HSE06's own, on that build. They're how far the whole zone's edges move, against the mean potential, when the coupling is turned on. The spin–orbit shifts of Sr₃GaN₃ are from r²SCAN in VASP.", "check_against_measurements": {"summary": "The valence offsets were compared with published measurements on 103 pairs, whatever face was measured, and the conduction offsets on 40, many of them derived from measured gaps. They were 0.91 and 0.93 eV off (root mean square). Half of the valence offsets were within 0.38 eV, but 19 missed by over 1 eV, and the worst by 3.9 eV. Sorted afterwards, those with a face that is said to be made neutral by a partly filled plane, or with a warning of a field, did no better than predicting no change, and those with a gap of over 6 eV were about 1.2 eV off. The work and the dipole are unchecked. About a fifth of the library was added after this comparison: most of its magnets, ordered alloys and semimetals, every crystal of over 24 atoms, and those with Pr, Nd or a noble gas.", "properties": {"valence offset": {"bar": "missed, with a mean error in a change of 0.92 eV, against a bar of 0.35 and 1.76 for predicting no change", "least_change_taken_as_resolved": "0.95 eV"}, "conduction offset": {"bar": "missed, with a mean error in a change of 0.70 eV, against a bar of 0.35 and 1.42 for predicting no change", "least_change_taken_as_resolved": "0.95 eV"}}}, "known_limit": "Our DFT code often warns that a k-mesh, which is shifted off Γ, lacks the crystal's symmetry. For 107 bulk crystals with that warning, the HSE06 gaps were within 0.1 eV of VASP's. Its effect on the slabs is untested.", "warnings": ["Nothing tests how far the two crystals would react in time, or whether this interface could be grown. Other faces, endings or oxygen contents can give very different values."], "caution": "Some of these results are doubtful; see the notes after them.", "substrate": {"formula": "Bi2GeTe4", "space_group": "R-3m", "lattice_lengths_A": [4.333, 4.333, 42.277], "face": "(0001)", "cells_in_the_ending": 1, "outer_planes_before_relaxing": "Te, Bi at 1.7 Å", "on_the_relaxed_bare_face": "each element's outermost atom lies at a depth of 0.0 Å for Te, 1.7 Å for Bi and 5.5 Å for Ge", "hse06_gap_eV": 0.11, "r2scan_rvv10_gap_without_spin_orbit_coupling_eV": 0.88, "spin_orbit_coupling_included": true, "bare_ionisation_energy_eV": 5.12, "bare_electron_affinity_eV": 5.01}, "film": {"formula": "Sr3GaN3", "space_group": "P6_3/m", "lattice_lengths_A": [7.549, 7.549, 5.401], "face": "(0001)", "cells_in_the_ending": 1, "outer_planes_before_relaxing": "Sr₃GaN₃, Sr₃GaN₃ at 2.7 Å", "on_the_relaxed_bare_face": "each element's outermost atom lies at a depth of 0.0 Å for Ga, 0.1 Å for Sr and 0.2 Å for N", "note": "The lattice lengths are the unstrained crystal's, and the bare levels the strained film's.", "hse06_gap_eV": 1.42, "r2scan_rvv10_gap_without_spin_orbit_coupling_eV": 0.83, "spin_orbit_coupling_included": true, "bare_ionisation_energy_eV": 4.08, "bare_electron_affinity_eV": 2.66}, "fit": "1 cell of Sr₃GaN₃(0001) on 3 of Bi₂GeTe₄(0001), with [2-1-10] along [10-10], in 48.8 Å² and 105 atoms; the film is strained by −0.6% and −0.6% in the plane and +0.6% along its normal", "values": {"valence_offset_eV": null, "conduction_offset_eV": null, "work_of_separation_J_per_m2": 0.54, "shortest_distance_across_A": 2.97, "interface_dipole_eV": null, "alignment": null}, "standard_errors": {}, "definitions": {"valence_offset_eV": "The film's valence edge less the substrate's.", "conduction_offset_eV": "The film's conduction edge less the substrate's.", "work_of_separation_J_per_m2": "The energy to part the interface into two relaxed slabs, with the film still strained.", "shortest_distance_across_A": "The shortest distance between an atom of the substrate and one of the film.", "interface_dipole_eV": "How far joining raises the film's levels against the substrate's, from where a common vacuum level puts them."}, "search": ["the learned potential PET-MAD, with D3's dispersion, relaxed 32 placings, and has a work of separation of 0.67 J/m² for this one", "Bi₂GeTe₄ ends, before relaxing and in one cell of its face, in Te, Bi at 1.7 Å", "Sr₃GaN₃ ends, before relaxing and in one cell of its face, in Sr₃GaN₃, Sr₃GaN₃ at 2.7 Å"], "other_endings": [], "bonding": "shortest distance across 2.97 Å (Ga–Te, the film's atom first); contacts within 1.17 times their covalent radii and 0.7 Å of both atoms' shortest: Ga–Te 2.1 per nm² at 2.97 Å, Sr–Te 12.3 per nm² at 3.64–3.74 Å", "structure": {"cell_A": [[0.0, 7.504, 0.0], [-6.499, -3.752, 0.0], [0.0, 0.0, 64.0]], "symbols": "Te Bi Te Ge Te Bi Te Te Bi Te Ge Te Bi Te Te Bi Te Ge Te Bi Te Te Bi Te Ge Te Bi Te Te Bi Te Ge Te Bi Te Te Bi Te Ge Te Bi Te Sr Sr Sr Ga N N N Sr Sr Sr Ga N N N Sr Sr Sr Ga N N N Sr Sr Sr Ga N N N Sr Sr Sr Ga N N N Sr Sr Sr Ga N N N Sr Sr Sr Ga N N N Sr Sr Sr Ga N N N Sr Sr Sr Ga N N N", "substrate_atoms": 42, "positions_from_the_learned_potential_A": [[-2.16, 1.25, 7.1], [-6.49, 3.75, 8.84], [-4.33, 2.5, 10.95], [-2.17, 1.25, 12.59], [-6.5, 3.75, 14.24], [-4.33, 2.5, 16.33], [-2.17, 1.25, 18.07], [-2.17, 3.75, 21.2], [-4.33, 2.5, 22.94], [-2.17, 1.25, 25.03], [-4.33, -0.0, 26.68], [-4.33, 2.46, 28.36], [-2.18, 1.26, 30.41], [-4.34, -0.0, 32.11], [-4.33, 5.0, 7.1], [-2.16, 3.75, 8.84], [-6.5, -1.25, 10.95], [-4.33, 5.0, 12.59], [-2.17, 3.75, 14.24], [-6.5, -1.25, 16.33], [-4.33, 5.0, 18.07], [-4.33, -0.0, 21.2], [-6.5, -1.25, 22.94], [-4.33, 5.0, 25.03], [0.0, 0.0, 26.68], [-6.47, -1.23, 28.36], [-4.32, 5.0, 30.41], [-0.01, 0.0, 32.24], [-6.5, 1.25, 7.1], [-4.33, 0.0, 8.84], [-2.16, -1.25, 10.95], [-6.5, 1.25, 12.59], [-4.33, -0.0, 14.24], [-2.17, 6.25, 16.33], [-6.5, 1.25, 18.07], [-0.0, 7.5, 21.2], [-2.17, 6.25, 22.94], [-6.5, 1.25, 25.03], [-2.17, 3.75, 26.68], [-2.21, -1.23, 28.36], [-0.01, 4.98, 30.42], [-2.17, 3.76, 32.25], [-1.75, 1.42, 56.75], [-4.43, 4.56, 56.75], [-0.37, 5.31, 56.75], [-4.35, 0.01, 56.9], [-4.26, 1.92, 56.73], [-2.74, -1.03, 56.73], [-6.06, -0.87, 56.73], [-2.67, -1.33, 54.09], [-6.35, -0.78, 54.09], [-4.03, 2.13, 54.09], [-0.02, 0.01, 54.12], [-0.21, 5.61, 54.11], [-1.56, 1.12, 54.11], [-4.78, 4.54, 54.11], [-1.7, 1.36, 51.39], [-4.51, 4.54, 51.38], [-0.34, 5.38, 51.38], [-4.35, 0.01, 51.39], [-4.19, 1.91, 51.39], [-2.78, -1.08, 51.39], [-6.07, -0.8, 51.38], [-2.67, -1.34, 48.67], [-6.36, -0.77, 48.67], [-4.02, 2.14, 48.67], [-0.02, 0.01, 48.67], [-0.18, 5.61, 48.67], [-1.58, 1.1, 48.67], [-4.79, 4.57, 48.67], [-1.7, 1.36, 45.95], [-4.51, 4.54, 45.95], [-0.34, 5.38, 45.95], [-4.35, 0.01, 45.96], [-4.19, 1.91, 45.95], [-2.78, -1.08, 45.96], [-6.07, -0.8, 45.95], [-2.67, -1.34, 43.24], [-6.36, -0.77, 43.24], [-4.02, 2.14, 43.24], [-0.02, 0.01, 43.24], [-0.18, 5.61, 43.24], [-1.58, 1.1, 43.24], [-4.79, 4.57, 43.24], [-1.7, 1.36, 40.52], [-4.51, 4.54, 40.52], [-0.34, 5.38, 40.52], [-4.35, 0.01, 40.52], [-4.19, 1.91, 40.52], [-2.78, -1.08, 40.52], [-6.07, -0.8, 40.52], [-2.67, -1.34, 37.81], [-6.36, -0.78, 37.81], [-4.02, 2.14, 37.81], [-0.02, 0.01, 37.79], [-0.2, 5.61, 37.82], [-1.56, 1.12, 37.82], [-4.78, 4.55, 37.82], [-1.73, 1.42, 35.06], [-4.43, 4.53, 35.06], [-0.38, 5.32, 35.06], [-4.35, 0.01, 35.14], [-4.24, 1.91, 35.26], [-2.75, -1.04, 35.26], [-6.06, -0.86, 35.26]], "relaxed_positions_A": [[-2.16, 1.25, 7.1], [-6.49, 3.75, 8.84], [-4.33, 2.5, 10.95], [-2.17, 1.25, 12.59], [-6.5, 3.75, 14.24], [-4.33, 2.5, 16.33], [-2.17, 1.25, 18.07], [-2.17, 3.75, 21.2], [-4.33, 2.5, 22.94], [-2.17, 1.25, 25.03], [-4.33, 0.0, 26.68], [-4.33, 2.49, 28.34], [-2.2, 1.25, 30.41], [-4.33, -0.0, 32.18], [-4.33, 5.0, 7.1], [-2.16, 3.75, 8.84], [-6.5, -1.25, 10.95], [-4.33, 5.0, 12.59], [-2.17, 3.75, 14.24], [-6.5, -1.25, 16.33], [-4.33, 5.0, 18.07], [-4.33, 0.0, 21.2], [-6.5, -1.25, 22.94], [-4.33, 5.0, 25.03], [0.0, 0.0, 26.68], [-6.49, -1.24, 28.34], [-4.31, 5.03, 30.41], [-0.0, 0.0, 32.2], [-6.5, 1.25, 7.1], [-4.33, 0.0, 8.84], [-2.16, -1.25, 10.95], [-6.5, 1.25, 12.59], [-4.33, 0.0, 14.24], [-2.17, 6.25, 16.33], [-6.5, 1.25, 18.07], [0.0, 7.5, 21.2], [-2.17, 6.25, 22.94], [-6.5, 1.25, 25.03], [-2.17, 3.75, 26.68], [-2.18, -1.24, 28.34], [0.02, 4.97, 30.42], [-2.17, 3.75, 32.22], [-1.75, 1.41, 56.73], [-4.43, 4.55, 56.74], [-0.36, 5.31, 56.73], [-4.35, 0.0, 56.88], [-4.25, 1.92, 56.72], [-2.74, -1.04, 56.72], [-6.06, -0.87, 56.72], [-2.67, -1.33, 54.07], [-6.34, -0.78, 54.07], [-4.03, 2.13, 54.07], [-0.01, 0.0, 54.11], [-0.21, 5.61, 54.1], [-1.56, 1.12, 54.1], [-4.78, 4.54, 54.1], [-1.7, 1.36, 51.37], [-4.5, 4.54, 51.37], [-0.34, 5.38, 51.37], [-4.35, 0.01, 51.37], [-4.19, 1.91, 51.37], [-2.78, -1.08, 51.37], [-6.07, -0.81, 51.37], [-2.66, -1.35, 48.66], [-6.36, -0.78, 48.66], [-4.02, 2.14, 48.66], [-0.01, 0.0, 48.65], [-0.17, 5.61, 48.66], [-1.58, 1.09, 48.66], [-4.79, 4.57, 48.66], [-1.7, 1.36, 45.94], [-4.5, 4.54, 45.94], [-0.34, 5.38, 45.94], [-4.35, 0.01, 45.94], [-4.19, 1.91, 45.94], [-2.78, -1.08, 45.94], [-6.07, -0.81, 45.94], [-2.66, -1.35, 43.23], [-6.36, -0.78, 43.22], [-4.02, 2.14, 43.22], [-0.01, 0.0, 43.22], [-0.17, 5.61, 43.22], [-1.58, 1.09, 43.23], [-4.79, 4.57, 43.22], [-1.7, 1.36, 40.51], [-4.5, 4.54, 40.51], [-0.34, 5.38, 40.51], [-4.35, 0.01, 40.51], [-4.19, 1.91, 40.51], [-2.78, -1.08, 40.51], [-6.07, -0.81, 40.51], [-2.66, -1.33, 37.82], [-6.34, -0.79, 37.82], [-4.03, 2.13, 37.82], [-0.01, 0.01, 37.77], [-0.2, 5.61, 37.79], [-1.56, 1.12, 37.79], [-4.78, 4.55, 37.79], [-1.72, 1.41, 35.09], [-4.44, 4.54, 35.09], [-0.38, 5.32, 35.09], [-4.35, 0.01, 35.15], [-4.24, 1.91, 35.23], [-2.75, -1.04, 35.23], [-6.05, -0.86, 35.22]], "largest_force_eV_per_A": 0.016}, "notes_on_the_results": {"warnings": ["Spin–orbit coupling may close or invert Bi₂GeTe₄'s gap, so its edges may be out by a few tenths of an eV.", "The comparison with measurements had no search of the whole zone, and took every spin–orbit shift from r²SCAN, so it doesn't test how the edges of Bi₂GeTe₄ are found here."], "why_null": "Values of valence_offset_eV, conduction_offset_eV, interface_dipole_eV and alignment that aren't known to be sound are left out."}, "run_times": ["structure search with the learned potential PET-MAD and D3 (105 atoms): 105 s on 16 vCPUs (Intel Xeon).", "r²SCAN+rVV10 potentials and edges of a bulk crystal in our DFT code, 2 runs (7 to 14 atoms): 7 to 10 s each on 16 vCPUs (AMD EPYC).", "HSE06 band edges of a bulk crystal in our DFT code, 2 runs (7 to 14 atoms): 14 to 19 s each on 16 vCPUs (AMD EPYC).", "r²SCAN+rVV10 relaxation of a slab in our DFT code, 3 runs (42 to 105 atoms): 27 to 2,250 s each on 16 vCPUs (AMD EPYC, Intel Xeon).", "r²SCAN+rVV10 single point of a slab in our DFT code, 3 runs (42 to 105 atoms): 35 to 793 s each on 16 vCPUs (AMD EPYC, Intel Xeon).", "HSE06 band edges of Bi₂GeTe₄, at listed points and over the zone, in our DFT code (7 atoms): 21 s on 16 vCPUs (Intel Xeon).", "HSE06 band edges of Bi₂GeTe₄ over the zone, without and with spin–orbit coupling, each started from r²SCAN, in our DFT code (7 atoms): 93 s on 16 vCPUs (Intel Xeon).", "HSE06 band edges of Sr₃GaN₃, at listed points and over the zone, in our DFT code (14 atoms): 18 s on 16 vCPUs (Intel Xeon)."]}